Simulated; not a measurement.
{"formula": "BaSrZnAs2", "space_group": "Cmc2_1", "property": "Seebeck coefficient against doping and temperature", "of": {"carriers": "holes"}, "method": {"name": "Boltzmann equation at a constant relaxation time, on r²SCAN's bands with spin–orbit coupling and without rVV10", "program": "The DFT code and BoltzTraP2 26.3.1", "known_error": "In our tests on 18 doped crystals with gaps under 1 eV in r²SCAN, it missed 76 measured coefficients by 24 μV/K in the median, and nine in ten by under 100. Our checks add no k-points between the lines that a note describes, so a value can occasionally be off by several times what they show, above all where many bands cross near an edge, as in a supercell."}, "notes": ["Each mass is that of one parabolic band with as many holes and the same conductivity or Seebeck coefficient. Those are of the holes alone, and count the undoped crystal's own among them.", "The values without an axis are for grains of all orientations side by side.", "While one sign of carrier conducts, the coefficient depends on how the relaxation time changes with energy, and not on its length. The second set of values has scattering in proportion to the density of states, which in doped crystals missed measurements by more, nearly always falling short, and sometimes had the wrong sign.", "Doping only moves the Fermi level in the static crystal's bands, which is crude at 10²¹ per cm³. Phonon drag and polarons are left out, and whether the crystal can be so doped or so heated isn't calculated."], "caution": "Some of these results are doubtful; see the notes after them.", "structure": {"cell": {"a": 4.407, "b": 17.105, "c": 7.53}, "sites": [["Ba", "4a", 0, 0.2059, 0], ["Sr", "4a", 0, 0.0292, 0.3151], ["Zn", "4a", 0, 0.4111, 0.1651], ["As", "4a", 0, 0.1594, 0.5867], ["As", "4a", 0, 0.4416, 0.5227]], "relaxed_in": "r²SCAN+rVV10", "starting_structure": "a guess, made by putting other elements into another crystal's structure, and relaxing or resizing it with learned potentials"}, "values": {"net_doping_per_cm3": [1e+18, 1e+19, 1e+20, 1e+21], "seebeck_coefficient_microvolt_per_K": {"300 K": [399, 215, 98, 36], "600 K": [533, 340, 177, 69], "900 K": [425, 416, 236, 97]}, "seebeck_coefficient_with_scattering_by_density_of_states_microvolt_per_K": {"300 K": [323, 140, 24, 8], "600 K": [431, 238, 79, 16], "900 K": [284, 306, 132, 28]}, "seebeck_coefficient_by_axis_microvolt_per_K": {"a": {"300 K": [393, 208, 86, 35], "600 K": [518, 325, 163, 69], "900 K": [388, 402, 225, 98]}, "b": {"300 K": [400, 215, 85, 43], "600 K": [521, 327, 161, 76], "900 K": [510, 405, 225, 104]}, "c": {"300 K": [421, 243, 140, 35], "600 K": [586, 392, 218, 66], "900 K": [446, 453, 264, 91]}}, "conductivity_over_relaxation_time_1e18_per_ohm_m_s": {"300 K": [0.066, 0.62, 4.8, 31], "600 K": [0.051, 0.5, 4.4, 30], "900 K": [0.053, 0.41, 3.8, 28]}, "conductivity_over_relaxation_time_by_axis_1e18_per_ohm_m_s": {"a": {"300 K": [0.13, 1.2, 8.4, 43], "600 K": [0.09, 0.87, 7.2, 42], "900 K": [0.089, 0.68, 6.1, 40]}, "b": {"300 K": [0.041, 0.39, 3.0, 15], "600 K": [0.03, 0.3, 2.5, 15], "900 K": [0.028, 0.23, 2.1, 14]}, "c": {"300 K": [0.03, 0.29, 3.2, 34], "600 K": [0.032, 0.32, 3.4, 32], "900 K": [0.042, 0.33, 3.3, 28]}}, "undoped_seebeck_coefficient_microvolt_per_K": {"600 K": -198, "900 K": -152}, "undoped_seebeck_coefficient_with_scattering_by_density_of_states_microvolt_per_K": {"600 K": -265, "900 K": -238}, "undoped_seebeck_coefficient_by_axis_microvolt_per_K": {"a": {"600 K": -210, "900 K": -208}, "b": {"600 K": 77, "900 K": 132}, "c": {"600 K": -323, "900 K": -156}}, "undoped_conductivity_over_relaxation_time_1e18_per_ohm_m_s": {"600 K": 0.0013, "900 K": 0.037}, "undoped_conductivity_over_relaxation_time_by_axis_1e18_per_ohm_m_s": {"a": {"600 K": 0.0023, "900 K": 0.067}, "b": {"600 K": 0.00059, "900 K": 0.014}, "c": {"600 K": 0.0011, "900 K": 0.031}}, "undoped_carriers_of_each_sign_per_cm3": {"600 K": 1e+16, "900 K": 3.3e+17}, "fermi_level_below_the_valence_band_top_eV": {"300 K": [-0.05, 0.02, 0.13, 0.35], "600 K": [-0.18, -0.06, 0.09, 0.34], "900 K": [-0.33, -0.16, 0.04, 0.32]}, "conductivity_mass_in_electron_masses": {"300 K": [0.43, 0.45, 0.58, 0.92], "600 K": [0.56, 0.57, 0.64, 0.95], "900 K": [0.68, 0.68, 0.74, 1.0]}, "seebeck_mass_in_electron_masses": {"300 K": [0.48, 0.51, 0.75, 1.2], "600 K": [0.68, 0.7, 0.84, 1.2], "900 K": [0.85, 0.86, 0.94, 1.2]}, "highest_power_factor_over_relaxation_time_1e10_W_per_m_K2_s": {"300 K": 5.3, "600 K": 16, "900 K": 28}, "doping_at_that_power_factor_per_cm3": {"300 K": 2e+20, "600 K": 3e+20, "900 K": 5e+20}, "seebeck_coefficient_at_that_power_factor_microvolt_per_K": {"300 K": 77, "600 K": 114, "900 K": 135}, "with_a_coefficient_of_at_least_100_microvolt_per_K": {"highest_power_factor_over_relaxation_time_1e10_W_per_m_K2_s": {"300 K": 4.5}, "doping_at_that_power_factor_per_cm3": {"300 K": 9e+19}, "seebeck_coefficient_at_that_power_factor_microvolt_per_K": {"300 K": 101}}, "gap_of_these_bands_eV": 0.82}, "ground_state": {"method": "r²SCAN+rVV10", "program": "dft", "energy_above_hull_meV_per_atom": 0, "magnetic_order": "none"}, "notes_on_the_results": {"notes": ["The undoped crystal's own electrons and holes change the coefficient by 10 μV/K or more up to 10¹⁸ per cm³ at 900 K, and the second set's often at heavier doping and lower temperature too. Those values hang on the gap, and on giving electrons and holes the same relaxation time. r²SCAN usually makes a gap too narrow. HSE06 gives these bands a gap of 1.08 eV.", "The bands have a gap of 0.82 eV, against a gap of 0.86 eV without spin–orbit coupling.", "Within 0.3 eV of their top, the valence bands have maxima at Γ (one valley), at Γ (one valley, 0.14 eV lower) and at a point near k = (0.1, 1, 0) (2 valleys, in one spin–orbit branch, 0.28 eV lower). Here k is in the reciprocal axes of the conventional cell. Valleys with a barrier of under 15 meV between them count as one. Where the coupling parts the spins, a valley that is named for a point may lie beside it. Where two bands cross, the interpolation can make the crossing look like a valley.", "The sums count the calculated bands' states within 1.2 eV of the band edges, with BoltzTraP2's limit on the Fermi function's argument (fd._FD_XMAX) set to 60. For the second set, our script finds the mean squared velocity at each energy in bins of 0.005 meV, on up to eight randomly shifted k-meshes.", "BoltzTraP2 interpolated the bands from 302 k-points that symmetry leaves distinct, and misses further points near the edges by about 1 meV. The crystal's lattice planes lie up to 8.6 Å apart, so each k-point near a band edge was put on a line of 16 across the zone, at right angles to those planes. As a check, the sums were repeated with lines of half as many, and with a Fourier series that is smoother from one line to the next, each time with other random shifts. That changes the given tables of Seebeck coefficients and conductivities by 2% or less, with a coefficient's size taken as at least 86 μV/K and at most 500.", "The undoped values hang on the gap, and the coefficient above all on the assumption that electrons and holes have the same relaxation time. At 600 K they hold only for a perfect crystal, since a real one's defects can outnumber so few carriers. At 300 K so few carriers cross the gap that they aren't given.", "The highest power factor is sought among the dopings of 10¹⁷ to 10²¹ per cm³ that give the coefficient the carriers' own sign, and leave the Fermi level within 0.5 eV of the gap. At 300 K its coefficient is under 100 μV/K in size, so the carriers' own conduction of heat would leave a poor thermoelectric.", "The remaining notes are on the crystal's structure and ground state.", "At its size, the gap in r²SCAN+rVV10 is typically 20 to 40% too narrow, by our tests, and can be under half the real one."]}, "run_times": {"this_property": ["r²SCAN single point, 2 runs (10 atoms): 12 s (45 k-points) and 23 s (160 k-points) on 4 vCPUs (AMD EPYC).", "r²SCAN single point with band energies (10 atoms, 80 k-points, bands at 83 k-points): 16 s on 16 vCPUs (AMD EPYC).", "r²SCAN single point with band energies (10 atoms, 80 k-points, bands at 4 k-points): 13 s on 4 vCPUs (AMD EPYC).", "r²SCAN+SOC single point with band energies, 4 runs (10 atoms, 80 k-points): from 21 s (bands at 4 k-points) to 43 s (bands at 57 k-points) on 16 vCPUs (AMD EPYC), summing to 2.3 min.", "r²SCAN+SOC single point with band energies (10 atoms, 80 k-points, bands at 177 k-points): 5.1 min on 16 vCPUs (Intel Xeon).", "BoltzTraP2, band interpolation and Boltzmann transport, 3 runs (10 atoms, 20 bands): from 31 s (302 irreducible k-points) to 48 s (219 irreducible k-points) on 4 vCPUs (AMD EPYC), summing to 1.9 min.", "BoltzTraP2, band interpolation and search for valleys (10 atoms, 20 bands, 131 irreducible k-points): 11 s on 4 vCPUs (AMD EPYC).", "Together these used 2.2 vCPU-hours."]}}